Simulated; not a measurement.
{"property": "local vibrational modes of a defect", "host": "wurtzite AlN", "formula": "AlN", "defect": "an interstitial N paired with an interstitial N", "symbol": "N_i–N_i", "charge": "-2", "space_group_of_the_host": "P6_3mc", "series": ["Local modes of an interstitial N paired with another defect, in wurtzite AlN", "Local modes of N_i–N_i in wurtzite AlN, by charge", "Local modes of N_i–N_i(-2) across hosts"], "method": "Every value is calculated by DFT, and not measured, in the plane-wave PAW program VASP 6.6.1, and is in the meta-GGA r²SCAN unless it's under another method's name. The cell has 72 sites, on the lattice of r²SCAN in our DFT code, with one mean-value k-point, a cutoff of 500 eV and the PAW files Al and N_GW_new. Its charge has a uniform background, and its forces no correction for that. Each run began with a rough one in PBEsol, from neutral atoms, whose mismatch in charge can set off a BRMIX warning there. The form and spin that it starts from were the lowest at this charge in HSE06, in a search of many sites, shapes and spins in our DFT code, on an earlier build, in which this charge is stable for some Fermi levels. That leaves out states whose carrier spreads into the host's bands. Such a search misses a lower form in about 4% of cases. r²SCAN relaxed that start, and moved each light atom (N#1 and N#2) by ±0.02 Å along three axes. The other force constants began as the perfect supercell's in r²SCAN, with guessed springs for new bonds. Those that a local mode needs were then calculated, by further moves along it, until at least 95% of it lay along calculated moves. That analysis is by our own code. To compare methods, the screened hybrid HSE06 and the GGAs PBEsol and RPBE were each set to relax the defect in that cell, and to move it there along the highest of those modes, up to three (only the highest of a degenerate set), allowing for a small change in their shape. All keep that one lattice. Each method's own would change its values. There is no dispersion term, spin–orbit coupling, temperature or zero-point expansion of the lattice.", "lab_check": "For modes of heavier atoms, r²SCAN passed a check against 45 measured lines in semiconductors, with none in an oxide. It found no mode for one. Its harmonic values of the rest were 2.0% off on average and 9% at worst, and its changes between defects in one host were 8% off, with the right sign in 269 of the 270 that were over 3%. HSE06 was about 2% off, and PBEsol and RPBE 3 to 4% too low. Over both H and heavier atoms, 45 isotope shifts were 4.6% off. Most of the measured lines were read in abstracts, reviews and tables, and no mode in a gap of the host's bands was among them.", "known_error": "In 95 defects in oxides, nitrides and other crystals with wide gaps, a cell of about twice this size changed local modes by 0.5% on average and 2.6% at most, but for one that relaxed otherwise. A 2×2×2 k-mesh changed those of about 120 defects by 0.2% on average and 3% at most. Harder PAW files at 950 eV changed 115 defects' modes by 0.5% on average and 7% at most. Moving every atom changed three defects' by at most 0.2%. A mode near a band's edge can count as local in one cell and not in another, and one can be missed if it's weakly localised, above all in a gap, or if it lies mostly on a displaced neighbour. Under 1,000 cm⁻¹ HSE06's values, which come from its forces, are now and then rough. ", "definitions": "A local mode here lies outside the perfect crystal's phonon bands (over 1% above their top, or in a gap and 2.5% clear of them), and has at least 30% of its kinetic energy on the light atoms and their neighbours. The defect's other atoms may have modes of their own, which are given apart, and only where they were calculated and lie over 2% above the bands. The point group is that of the atoms within about 3 Å of the defect, to 0.05 Å. Modes that it makes degenerate are given as one, at their mean, since the cell's shape and its k-points can split them, and can lower the point group too. Wavenumbers are harmonic unless they're called anharmonic, and are for each element's commonest isotope. Whether a mode shows in infrared absorption or Raman scattering isn't calculated. A light atom's force constants and own wavenumbers are with every other atom held, along its three principal axes, and aren't lines of a spectrum. Its quartiles are those of the wavenumbers among which its kinetic energy along that axis is shared once all atoms move. Inside the host's bands these are rough, since they rest mostly on the perfect crystal's force constants, and are no sharp lines. A small v is a vacancy.", "structure_in_r²SCAN": {"shape": "One N lies between the sites, with 1 N at 1.54 Å and 4 Al at 1.77 to 2.06 Å. One N lies 0.88 Å from a 4-fold site of N, with 1 N at 1.52 Å and 4 Al at 1.77 to 2.07 Å. Those two atoms are 2.63 Å apart. Of the host's other atoms, these have drawn apart: Al–N from 1.89 to 2.91 Å and Al–N from 1.89 to 2.75 Å.", "point_group": "Cs", "atoms_Å": {"N#1": "0.000 0.000 0.000", "N#2": "0.959 0.564 -2.383", "N#3": "-0.996 -0.569 -0.999", "N#4": "1.708 0.986 -3.662", "Al#5": "1.482 0.855 -0.441", "Al#6": "-0.540 -0.309 -2.741", "Al#7": "-0.200 -0.116 1.938", "Al#8": "1.308 2.538 -2.709", "Al#9": "-0.309 -2.023 -0.174", "Al#10": "2.879 -0.114 -2.728", "Al#11": "-1.932 0.733 -0.172"}, "largest_force_left_eV/Å": 0.007}, "electrons_in_r²SCAN": {"net_spin_μB": 0, "least_gap_within_one_spin_at_the_k_point_eV": 4.33, "energies_of_other_net_spins_above_it_unrelaxed_eV": {"2 μB": 4.51}}, "top_of_the_host's_phonon_bands_in_r²SCAN": "898 cm⁻¹, from the force constants of a perfect cell of 160 sites. Those lack the long-range field of the longest longitudinal optical waves, which may lie higher, or in a gap. Without that field a gap among the optical bands can also close, and a mode in it then isn't listed.", "local_modes": [{"r²SCAN_wavenumber_cm⁻¹": 1049, "degeneracy": 1, "lies": "17% above the host's phonon bands", "shares_of_its_kinetic_energy": {"N#1": 0.62, "N#3": 0.24, "Al#5": 0.1}, "moves_for_a_longest_of_1": {"N#1": "0.85 0.50 0.15", "N#2": "0.07 0.04 0.01", "N#3": "-0.29 -0.16 -0.52", "N#4": "-0.02 -0.01 0.05", "Al#5": "-0.24 -0.14 0.09", "Al#6": "-0.04 -0.03 0.06", "Al#9": "0.01 -0.05 0.02", "Al#11": "-0.04 0.03 0.02"}, "changes_of_bonds_with_those_moves": {"N#1–N#3": 1.44, "N#1–Al#5": -1.21, "N#1–Al#9": 0.68, "N#1–Al#11": 0.68, "N#2–Al#6": 0.12}, "direction_of_N#1's_move": "81° from the c axis", "isotopes_in_r²SCAN": [{"change": "¹⁵N in place of ¹⁴N at N#1 and N#2", "wavenumber_cm⁻¹": 1027, "shift_cm⁻¹": -21.8}, {"change": "¹⁵N in place of ¹⁴N at N#3", "wavenumber_cm⁻¹": 1041, "shift_cm⁻¹": -7.7}], "by_method_cm⁻¹": {"r²SCAN": 1049, "HSE06": 1093, "PBEsol": 1034, "RPBE": 1023}, "methods'_range_as_%_of_their_mean": 6.7}, {"r²SCAN_wavenumber_cm⁻¹": 1034, "degeneracy": 1, "lies": "15% above the host's phonon bands", "motion": "N#2 moves to and fro between N#4 and Al#6, lengthening one distance as it shortens the other: an asymmetric stretch.", "shares_of_its_kinetic_energy": {"N#2": 0.49, "N#4": 0.39, "Al#6": 0.06}, "moves_for_a_longest_of_1": {"N#1": "0.07 0.04 -0.01", "N#2": "-0.80 -0.47 0.38", "N#3": "0.00 0.00 -0.10", "N#4": "0.21 0.11 -0.86", "Al#6": "0.20 0.12 0.10", "Al#8": "0.00 0.06 0.03", "Al#10": "0.05 -0.02 0.03"}, "changes_of_bonds_with_those_moves": {"N#1–N#3": 0.12, "N#2–N#4": 1.68, "N#2–Al#6": -1.07, "N#2–Al#8": 0.71, "N#2–Al#5": -0.12, "N#2–Al#10": 0.7}, "direction_of_N#2's_move": "68° from the c axis", "isotopes_in_r²SCAN": [{"change": "¹⁵N in place of ¹⁴N at N#1 and N#2", "wavenumber_cm⁻¹": 1017, "shift_cm⁻¹": -16.9}, {"change": "¹⁵N in place of ¹⁴N at N#4", "wavenumber_cm⁻¹": 1021, "shift_cm⁻¹": -13.0}], "by_method_cm⁻¹": {"r²SCAN": 1034, "HSE06": 1071, "PBEsol": 1021, "RPBE": 1014}, "methods'_range_as_%_of_their_mean": 5.5}], "light_atoms_in_r²SCAN": [{"atom": "N#1", "neighbours_Å": {"N#3": 1.521, "Al#5": 1.767, "Al#7": 1.951, "Al#9": 2.054, "Al#11": 2.073}, "principal_axes": [{"axis": "-0.86 -0.50 0.01", "force_constant_eV/Å²": 41.2, "own_wavenumber_cm⁻¹": 895, "quartiles_cm⁻¹": [690, 1050, 1050]}, {"axis": "0.01 0.00 1.00", "force_constant_eV/Å²": 25.4, "own_wavenumber_cm⁻¹": 702, "quartiles_cm⁻¹": [510, 710, 840]}, {"axis": "-0.50 0.86 0.00", "force_constant_eV/Å²": 5.82, "own_wavenumber_cm⁻¹": 336, "quartiles_cm⁻¹": [210, 250, 360]}]}, {"atom": "N#2", "neighbours_Å": {"N#4": 1.541, "Al#6": 1.771, "Al#8": 2.031, "Al#5": 2.032, "Al#10": 2.064}, "principal_axes": [{"axis": "-0.85 -0.51 0.13", "force_constant_eV/Å²": 36.2, "own_wavenumber_cm⁻¹": 839, "quartiles_cm⁻¹": [520, 880, 1030]}, {"axis": "0.11 0.07 0.99", "force_constant_eV/Å²": 21.9, "own_wavenumber_cm⁻¹": 653, "quartiles_cm⁻¹": [420, 630, 820]}, {"axis": "-0.51 0.86 -0.01", "force_constant_eV/Å²": 5.44, "own_wavenumber_cm⁻¹": 325, "quartiles_cm⁻¹": [180, 200, 330]}]}], "bonds_by_method_Å": {"N#1–N#3": {"r²SCAN": 1.521, "HSE06": 1.497, "PBEsol": 1.511, "RPBE": 1.529}, "N#2–N#4": {"r²SCAN": 1.541, "HSE06": 1.518, "PBEsol": 1.531, "RPBE": 1.547}}, "host_crystal": {"primitive_cell_Å": ["3.1071 0.0000 0.0000", "-1.5536 2.6908 0.0000", "0.0000 0.0000 4.9789"], "supercell_matrices": {"72 sites": [[-3, -1, -1], [3, 1, -1], [0, -3, 1]]}}, "run_times": ["r²SCAN relaxation, force constants and local modes, in VASP, in the small cell (74 atoms): 6,259 s on 16 vCPUs (AMD EPYC).", "HSE06 relaxation and displacements, in VASP, in the small cell (74 atoms): 927 s on 16 vCPUs (AMD EPYC).", "PBEsol relaxation and displacements, in VASP, in the small cell (74 atoms): 214 s on 16 vCPUs (AMD EPYC).", "RPBE relaxation and displacements, in VASP, in the small cell (74 atoms): 369 s on 16 vCPUs (AMD EPYC).", "r²SCAN single point at another spin, in VASP, in the small cell (74 atoms): 227 s on 16 vCPUs (Intel Xeon)."]}